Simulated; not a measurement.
{"material": "Fd-3m Si(100) on R-3m NaTmS₂(10-14)", "family": "junctions of semiconductors and insulators", "design": {"substrate": "NaTmS2", "film": "Si", "fit": 1}, "method": "One abrupt interface between two stoichiometric slabs in vacuum, at 0 K, with the film strained to the substrate. Indices are on the axes of each space group's standard setting. Each crystal was relaxed beforehand in r²SCAN+rVV10 in VASP. The learned potential PET-MAD ranked its faces and endings, and with D3 chose the arrangement, and but for magnetic metals and some other magnets set the film's thinning and inner displacements and each slab's far face, which DFT holds as they are. r²SCAN+rVV10 in our DFT code (PAW, 480 eV, dipole correction) relaxed up to 6 Å on each side of the interface, and the same atoms of each slab alone, for up to three pairs of endings. The values are those of the pair with the highest work of separation less the cost of its two cuts, which is the potential's less what the bare slabs gain in DFT. Band edges are those of the unstrained bulk crystals in HSE06, plus any spin–orbit shift from r²SCAN in VASP, lined up by the atoms' potentials in each slab's middle, and followed to the interface along any field there.", "check_against_measurements": {"summary": "The valence offsets were compared with published measurements on 103 pairs, whatever face was measured, and the conduction offsets on 40, many of them derived from measured gaps. They were 0.91 and 0.93 eV off (root mean square). Half of the valence offsets were within 0.38 eV, but 19 missed by over 1 eV, and the worst by 3.9 eV. Sorted afterwards, those with a face that is said to be made neutral by a partly filled plane, or with a warning of a field, did no better than predicting no change, and those with a gap of over 6 eV were about 1.2 eV off. The work and the dipole are unchecked. About a fifth of the library was added after this comparison: most of its magnets, ordered alloys and semimetals, every crystal of over 24 atoms, and those with Pr, Nd or a noble gas.", "properties": {"valence offset": {"bar": "missed, with a mean error in a change of 0.92 eV, against a bar of 0.35 and 1.76 for predicting no change", "least_change_taken_as_resolved": "0.95 eV"}, "conduction offset": {"bar": "missed, with a mean error in a change of 0.70 eV, against a bar of 0.35 and 1.42 for predicting no change", "least_change_taken_as_resolved": "0.95 eV"}}}, "known_limit": "Where our DFT code holds a lanthanide's 4f shell in the core, it uses pslibrary's PAW files with an added f projector. That projector was set by agreement with VASP, so a repeat in VASP isn't wholly independent. Our DFT code often warns that a k-mesh, which is shifted off Γ, lacks the crystal's symmetry. For 107 bulk crystals with that warning, the HSE06 gaps were within 0.1 eV of VASP's. Its effect on the slabs is untested.", "warnings": ["The 4f electrons of Tm are held in the core, as for a trivalent atom, by pslibrary's PAW files with an added f projector that was set by agreement with VASP.", "Nothing tests how far the two crystals would react in time, or whether this interface could be grown. Other faces, endings or oxygen contents can give very different values."], "caution": "Some of these results are doubtful; see the notes after them.", "substrate": {"formula": "NaTmS2", "space_group": "R-3m", "lattice_lengths_A": [3.896, 3.896, 19.649], "face": "(10-14)", "cells_in_the_ending": 1, "outer_planes_before_relaxing": "NaTmS₂, NaTmS₂ at 2.9 Å", "on_the_relaxed_bare_face": "each element's outermost atom lies at a depth of 0.0 Å for S, 0.1 Å for Na and 0.3 Å for Tm", "hse06_gap_eV": 3.17, "r2scan_rvv10_gap_without_spin_orbit_coupling_eV": 2.67, "spin_orbit_coupling_included": true, "bare_ionisation_energy_eV": 5.76, "bare_electron_affinity_eV": 2.6}, "film": {"formula": "Si", "space_group": "Fd-3m", "lattice_lengths_A": [5.431, 5.431, 5.431], "face": "(100)", "cells_in_the_ending": 1, "outer_planes_before_relaxing": "Si, Si at 1.4 Å, Si at 2.7 Å", "note": "The lattice lengths are the unstrained crystal's, and the bare levels the strained film's.", "hse06_gap_eV": 1.12, "r2scan_rvv10_gap_without_spin_orbit_coupling_eV": 0.72, "spin_orbit_coupling_included": false, "bare_ionisation_energy_eV": 5.8, "bare_electron_affinity_eV": 4.69}, "fit": "2 cells of Si(100) on 1 of NaTmS₂(10-14), with [011] along [1-210], in 31.0 Å² and 66 atoms; the film is strained by +3.5% and +1.5% in the plane and −2.1% along its normal", "values": {"valence_offset_eV": 1.86, "conduction_offset_eV": -0.19, "work_of_separation_J_per_m2": 1.23, "shortest_distance_across_A": 2.27, "interface_dipole_eV": 1.9, "alignment": "straddling (type I), with the lower conduction edge in Si and the higher valence edge in Si"}, "standard_errors": {}, "definitions": {"valence_offset_eV": "The film's valence edge less the substrate's.", "conduction_offset_eV": "The film's conduction edge less the substrate's.", "work_of_separation_J_per_m2": "The energy to part the interface into two relaxed slabs, with the film still strained.", "shortest_distance_across_A": "The shortest distance between an atom of the substrate and one of the film.", "interface_dipole_eV": "How far joining raises the film's levels against the substrate's, from where a common vacuum level puts them."}, "search": ["the learned potential PET-MAD, with D3's dispersion, relaxed 32 placings, and has a work of separation of 1.21 J/m² for this one", "NaTmS₂ ends, before relaxing and in one cell of its face, in NaTmS₂, NaTmS₂ at 2.9 Å", "Si ends, before relaxing and in one cell of its face, in Si, Si at 1.4 Å, Si at 2.7 Å", "the far face of Si, away from the interface, is capped with hydrogen, which the count of atoms includes", "the potential has no spin, and was given Y in place of Tm"], "other_endings": [], "bonding": "shortest distance across 2.27 Å (Si–S, the film's atom first); contacts within 1.17 times their covalent radii and 0.7 Å of both atoms' shortest: Si–S 6.5 per nm² at 2.27–2.33 Å, Si–Tm 6.5 per nm² at 2.88–2.91 Å", "structure": {"cell_A": [[3.896, 0.0, 0.0], [0.0, 7.946, 0.0], [0.0, 0.0, 56.0]], "symbols": "S Na Tm S S Na Tm S S Na Tm S S Na Tm S S Na Tm S S Na Tm S S Na Tm S Si Si Si Si Si Si Si Si Si Si Si Si Si Si Si Si Si H H Si Si Si Si Si Si Si Si Si Si Si Si Si Si Si Si Si H H", "substrate_atoms": 28, "positions_from_the_learned_potential_A": [[1.95, 6.44, 7.28], [0.0, 4.38, 7.41], [0.0, 0.28, 7.58], [1.95, 2.21, 7.49], [0.0, 0.43, 10.23], [1.95, 6.29, 10.22], [1.95, 2.36, 10.22], [3.9, 4.24, 10.32], [1.95, 2.41, 12.99], [0.0, 0.3, 13.08], [0.0, 4.28, 13.08], [1.95, 6.14, 13.16], [0.0, 4.32, 15.77], [1.95, 2.22, 15.86], [1.95, 6.19, 15.86], [3.9, 0.11, 15.94], [1.95, 6.23, 18.56], [0.0, 4.13, 18.64], [0.0, 0.15, 18.64], [1.95, 2.02, 18.72], [3.89, 0.18, 21.4], [1.95, 6.02, 21.37], [1.95, 2.09, 21.43], [3.89, 3.96, 21.67], [1.85, 2.01, 24.21], [3.85, 7.9, 24.22], [3.9, 3.99, 24.53], [1.87, 5.9, 24.19], [1.97, 2.26, 47.38], [0.03, 1.95, 46.1], [0.03, 3.94, 44.78], [1.98, 3.96, 43.44], [1.98, 1.97, 42.13], [0.03, 1.97, 40.79], [0.03, 3.96, 39.47], [1.98, 3.96, 38.13], [1.98, 1.97, 36.81], [0.03, 1.97, 35.47], [0.03, 3.96, 34.15], [1.98, 3.96, 32.81], [1.98, 1.97, 31.49], [0.03, 1.97, 30.16], [3.8, 3.96, 28.86], [1.82, 3.96, 27.51], [2.61, 2.05, 26.36], [1.98, 1.61, 48.72], [1.97, 3.71, 47.68], [1.97, 6.23, 47.38], [0.03, 5.93, 46.1], [0.03, 7.92, 44.78], [1.98, 7.93, 43.44], [1.98, 5.94, 42.13], [0.03, 5.94, 40.79], [0.03, 7.93, 39.47], [1.98, 7.93, 38.13], [1.98, 5.94, 36.81], [0.03, 5.94, 35.47], [0.03, 7.93, 34.15], [1.98, 7.93, 32.81], [1.98, 5.94, 31.49], [0.03, 5.95, 30.15], [0.1, 7.94, 28.82], [2.07, 7.94, 27.46], [2.54, 5.88, 26.33], [1.98, 5.59, 48.72], [1.97, 7.69, 47.68]], "relaxed_positions_A": [[1.95, 6.44, 7.28], [0.0, 4.38, 7.41], [0.0, 0.28, 7.58], [1.95, 2.21, 7.49], [0.0, 0.43, 10.23], [1.95, 6.29, 10.22], [1.95, 2.36, 10.22], [3.9, 4.24, 10.32], [1.95, 2.41, 12.99], [0.0, 0.3, 13.08], [0.0, 4.28, 13.08], [1.95, 6.14, 13.16], [0.0, 4.32, 15.77], [1.95, 2.22, 15.86], [1.95, 6.19, 15.86], [3.9, 0.11, 15.94], [1.95, 6.23, 18.56], [0.0, 4.13, 18.64], [0.0, 0.15, 18.64], [1.95, 2.02, 18.72], [3.88, 0.2, 21.32], [1.95, 6.01, 21.37], [1.94, 2.08, 21.42], [3.88, 3.91, 21.6], [1.8, 2.03, 24.11], [3.84, 7.87, 24.17], [3.83, 3.96, 24.41], [1.82, 5.82, 24.13], [2.04, 2.24, 47.36], [0.09, 1.93, 46.07], [0.09, 3.92, 44.76], [2.04, 3.94, 43.41], [2.04, 1.95, 42.1], [0.09, 1.95, 40.76], [0.09, 3.94, 39.44], [2.04, 3.94, 38.1], [2.04, 1.95, 36.78], [0.09, 1.95, 35.44], [0.09, 3.94, 34.12], [2.04, 3.94, 32.78], [2.04, 1.95, 31.47], [0.09, 1.94, 30.11], [3.88, 3.93, 28.81], [1.9, 3.94, 27.44], [2.7, 2.02, 26.25], [2.04, 1.59, 48.69], [2.03, 3.69, 47.65], [2.04, 6.21, 47.36], [0.09, 5.9, 46.07], [0.09, 7.89, 44.76], [2.04, 7.91, 43.41], [2.04, 5.92, 42.1], [0.09, 5.92, 40.76], [0.09, 7.91, 39.44], [2.04, 7.91, 38.1], [2.04, 5.92, 36.78], [0.09, 5.92, 35.44], [0.09, 7.91, 34.12], [2.04, 7.91, 32.78], [2.04, 5.92, 31.47], [0.09, 5.93, 30.11], [0.14, 7.91, 28.76], [2.11, 7.91, 27.38], [2.67, 5.86, 26.24], [2.04, 5.56, 48.69], [2.03, 7.66, 47.65]], "largest_force_eV_per_A": 0.039}, "notes_on_the_results": {"warnings": ["Alone, the slab of Si has states deep in its gap, as a face that isn't fully reconstructed does. Its bare levels, the dipole and the work may therefore be far from a real surface's, and so may the line-up where the crystals hardly bond."]}, "run_times": ["structure search with the learned potential PET-MAD and D3 (66 atoms): 174 s on 16 vCPUs (AMD EPYC).", "r²SCAN+rVV10 potentials and edges of a bulk crystal in our DFT code, 2 runs (2 to 4 atoms): 5 to 8 s each on 16 vCPUs (Intel Xeon).", "HSE06 band edges of a bulk crystal in our DFT code (4 atoms): 19 s on 16 vCPUs (AMD EPYC).", "HSE06 band edges of a bulk crystal in our DFT code (2 atoms): 6 s on 16 vCPUs (Intel Xeon).", "r²SCAN+rVV10 relaxation of a slab in our DFT code, 3 runs (28 to 66 atoms): 25 to 113 s each on 16 vCPUs (AMD EPYC, Intel Xeon).", "r²SCAN+rVV10 single point of a slab in our DFT code, 3 runs (28 to 66 atoms): 23 to 140 s each on 16 vCPUs (Intel Xeon)."]}